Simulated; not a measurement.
{"material": "Pbam Pb₃O₄(110) on Fd-3m Si(111)", "family": "junctions of semiconductors and insulators", "design": {"substrate": "Si", "film": "Pb3O4", "fit": 1}, "method": "One abrupt interface between two stoichiometric slabs in vacuum, at 0 K, with the film strained to the substrate. Indices are on the axes of each space group's standard setting. Each crystal was relaxed beforehand in r²SCAN+rVV10 in VASP. The learned potential PET-MAD ranked its faces and endings, and with D3 chose the arrangement, and but for magnetic metals and some other magnets set the film's thinning and inner displacements and each slab's far face, which DFT holds as they are. r²SCAN+rVV10 in our DFT code (PAW, 480 eV, dipole correction) relaxed up to 6 Å on each side of the interface, and the same atoms of each slab alone, for up to three pairs of endings. The values are those of the pair with the highest work of separation less the cost of its two cuts, which is the potential's less what the bare slabs gain in DFT. A bare slab of diamond, Si, Ge or SiC is then run again, as a single point, from parallel and opposed spins on its atoms that lack a fourth neighbour. If that lowers it by over 0.02 J/m², the joined cell is run from the same start. A cell that spin lowers by over 0.005 J/m², and leaves with a force of over 0.3 eV/Å, is relaxed again with it, and each cell's lowest state counts. That is done for the first pair of endings, and for any other that trails it by less than the first's bare slabs gain plus 0.15 J/m², and their ranking then counts each joined cell's gain too. Band edges are those of the unstrained bulk crystals in HSE06, plus any spin–orbit shift, lined up by the atoms' potentials in each slab's middle, and followed to the interface along any field there. The spin–orbit shifts of Pb₃O₄ are HSE06's own, on that build. They're how far the whole zone's edges move, against the mean potential, when the coupling is turned on.", "check_against_measurements": {"summary": "The valence offsets were compared with published measurements on 103 pairs, whatever face was measured, and the conduction offsets on 40, many of them derived from measured gaps. They were 0.91 and 0.93 eV off (root mean square). Half of the valence offsets were within 0.38 eV, but 19 missed by over 1 eV, and the worst by 3.9 eV. Sorted afterwards, those with a face that is said to be made neutral by a partly filled plane, or with a warning of a field, did no better than predicting no change, and those with a gap of over 6 eV were about 1.2 eV off. The work and the dipole are unchecked. About a fifth of the library was added after this comparison: most of its magnets, ordered alloys and semimetals, every crystal of over 24 atoms, and those with Pr, Nd or a noble gas.", "properties": {"valence offset": {"bar": "missed, with a mean error in a change of 0.92 eV, against a bar of 0.35 and 1.76 for predicting no change", "least_change_taken_as_resolved": "0.95 eV"}, "conduction offset": {"bar": "missed, with a mean error in a change of 0.70 eV, against a bar of 0.35 and 1.42 for predicting no change", "least_change_taken_as_resolved": "0.95 eV"}}}, "known_limit": "Our DFT code often warns that a k-mesh, which is shifted off Γ, lacks the crystal's symmetry. For 107 bulk crystals with that warning, the HSE06 gaps were within 0.1 eV of VASP's. Its effect on the slabs is untested.", "warnings": ["Nothing tests how far the two crystals would react in time, or whether this interface could be grown. Other faces, endings or oxygen contents can give very different values."], "caution": "Some of these results are doubtful; see the notes after them.", "substrate": {"formula": "Si", "space_group": "Fd-3m", "lattice_lengths_A": [5.431, 5.431, 5.431], "face": "(111)", "cells_in_the_ending": 1, "outer_planes_before_relaxing": "Si, Si at 0.8 Å", "hse06_gap_eV": 1.12, "r2scan_rvv10_gap_without_spin_orbit_coupling_eV": 0.72, "spin_orbit_coupling_included": false, "bare_ionisation_energy_eV": 5.17, "bare_electron_affinity_eV": 4.06}, "film": {"formula": "Pb3O4", "space_group": "Pbam", "lattice_lengths_A": [6.808, 9.883, 3.439], "face": "(110)", "cells_in_the_ending": 1, "outer_planes_before_relaxing": "Pb₂O, O at 0.5 Å, O₂ at 1.6 Å, Pb₂O at 2.0 Å", "on_the_relaxed_bare_face": "each element's outermost atom lies at a depth of 0.0 Å for O and 0.1 Å for Pb", "note": "The lattice lengths are the unstrained crystal's, and the bare levels the strained film's.", "hse06_gap_eV": 1.72, "r2scan_rvv10_gap_without_spin_orbit_coupling_eV": 1.23, "spin_orbit_coupling_included": true, "bare_ionisation_energy_eV": 5.51, "bare_electron_affinity_eV": 3.79}, "fit": "2 cells of Pb₃O₄(110) on 6 of Si(111), with [001] along [1-21], in 76.6 Å² and 214 atoms; the film is strained by −3.3% and −4.0% in the plane and +3.3% along its normal", "values": {"valence_offset_eV": -0.93, "conduction_offset_eV": -0.33, "work_of_separation_J_per_m2": 1.61, "shortest_distance_across_A": 1.62, "interface_dipole_eV": -0.6, "alignment": "staggered (type II), with the lower conduction edge in Pb₃O₄ and the higher valence edge in Si"}, "standard_errors": {}, "definitions": {"valence_offset_eV": "The film's valence edge less the substrate's.", "conduction_offset_eV": "The film's conduction edge less the substrate's.", "work_of_separation_J_per_m2": "The energy to part the interface into two relaxed slabs, with the film still strained.", "shortest_distance_across_A": "The shortest distance between an atom of the substrate and one of the film.", "interface_dipole_eV": "How far joining raises the film's levels against the substrate's, from where a common vacuum level puts them."}, "search": ["the learned potential PET-MAD, with D3's dispersion, relaxed 32 placings, and has a work of separation of 1.75 J/m² for this one", "Si ends, before relaxing and in one cell of its face, in Si, Si at 0.8 Å", "Pb₃O₄ ends, before relaxing and in one cell of its face, in Pb₂O, O at 0.5 Å, O₂ at 1.6 Å, Pb₂O at 2.0 Å", "the far face of Si, away from the interface, is capped with hydrogen, which the count of atoms includes"], "other_endings": [], "bonding": "shortest distance across 1.62 Å (O–Si, the film's atom first); contacts within 1.17 times their covalent radii and 0.7 Å of both atoms' shortest: O–Si 3.9 per nm² at 1.62–1.66 Å, Pb–Si 1.3 per nm² at 2.87 Å", "structure": {"cell_A": [[0.0, 6.652, 0.0], [-11.521, 0.0, 0.0], [0.0, 0.0, 61.44]], "symbols": "Si Si Si Si Si Si Si Si Si Si Si Si Si Si Si Si H Si Si Si Si Si Si Si Si Si Si Si Si Si Si Si Si H Si Si Si Si Si Si Si Si Si Si Si Si Si Si Si Si H Si Si Si Si Si Si Si Si Si Si Si Si Si Si Si Si H Si Si Si Si Si Si Si Si Si Si Si Si Si Si Si Si H Si Si Si Si Si Si Si Si Si Si Si Si Si Si Si Si H O Pb Pb O O O Pb Pb O O O Pb Pb O O Pb Pb O O O Pb Pb O O O Pb Pb O O Pb Pb O O O Pb Pb O O O Pb Pb O O Pb Pb O O O Pb Pb O O O Pb Pb O O Pb Pb O O O Pb Pb O O O Pb Pb O O Pb Pb O O O Pb Pb O O O Pb Pb O O Pb Pb O O O Pb Pb O O O Pb Pb O O Pb Pb O O O Pb Pb O O O Pb Pb O", "substrate_atoms": 102, "positions_from_the_learned_potential_A": [[-7.67, 0.0, 8.31], [-5.75, 1.11, 9.07], [-5.75, 1.11, 11.41], [-7.67, 2.22, 12.19], [-7.68, 2.22, 14.54], [-7.68, -0.0, 15.32], [-7.68, -0.0, 17.68], [-5.76, 1.11, 18.46], [-5.76, 1.11, 20.81], [-7.68, 2.22, 21.6], [-7.68, 2.22, 23.95], [-7.68, -0.0, 24.73], [-7.7, 6.64, 27.1], [-5.77, 1.12, 27.85], [-5.78, 1.12, 30.2], [-7.76, 2.12, 31.01], [-7.67, 0.01, 6.82], [-9.59, 3.33, 8.31], [-7.67, 4.44, 9.07], [-7.67, 4.44, 11.41], [-9.59, 5.55, 12.19], [-9.6, 5.54, 14.54], [-9.6, 3.33, 15.32], [-9.6, 3.33, 17.68], [-7.68, 4.43, 18.46], [-7.68, 4.43, 20.81], [-9.6, 5.54, 21.6], [-9.6, 5.54, 23.95], [-9.6, 3.33, 24.73], [-9.61, 3.29, 27.09], [-7.69, 4.41, 27.84], [-7.68, 4.36, 30.18], [-9.51, 5.44, 31.18], [-9.59, 3.33, 6.82], [-3.83, 0.0, 8.31], [-1.91, 1.11, 9.07], [-1.91, 1.11, 11.41], [-3.83, 2.22, 12.19], [-3.84, 2.22, 14.54], [-3.84, -0.0, 15.32], [-3.84, -0.0, 17.68], [-1.92, 1.11, 18.46], [-1.92, 1.11, 20.81], [-3.84, 2.22, 21.6], [-3.84, 2.22, 23.95], [-3.84, -0.0, 24.73], [-3.85, 0.01, 27.07], [-1.94, 1.12, 27.83], [-1.98, 1.14, 30.16], [-3.88, 2.25, 31.1], [-3.83, 0.01, 6.82], [-5.75, 3.33, 8.31], [-3.83, 4.44, 9.07], [-3.83, 4.44, 11.41], [-5.75, 5.55, 12.19], [-5.76, 5.54, 14.54], [-5.76, 3.33, 15.32], [-5.76, 3.33, 17.68], [-3.84, 4.43, 18.46], [-3.84, 4.43, 20.81], [-5.76, 5.54, 21.6], [-5.76, 5.54, 23.95], [-5.76, 3.33, 24.73], [-5.76, 3.33, 27.07], [-3.83, 4.44, 27.83], [-3.83, 4.42, 30.18], [-5.76, 5.53, 30.8], [-5.75, 3.33, 6.82], [-11.51, 0.0, 8.31], [-9.59, 1.11, 9.07], [-9.59, 1.11, 11.41], [-11.51, 2.22, 12.19], [-0.0, 2.22, 14.54], [-11.52, -0.0, 15.32], [-11.52, -0.0, 17.68], [-9.6, 1.11, 18.46], [-9.6, 1.11, 20.81], [0.0, 2.22, 21.6], [0.0, 2.22, 23.95], [-11.52, -0.0, 24.73], [-0.01, 6.65, 27.09], [-9.62, 1.08, 27.93], [-9.69, 1.02, 30.31], [-0.09, 2.17, 31.06], [-11.51, 0.01, 6.82], [-1.91, 3.33, 8.31], [-11.51, 4.44, 9.07], [-11.51, 4.44, 11.41], [-1.91, 5.55, 12.19], [-1.92, 5.54, 14.54], [-1.92, 3.33, 15.32], [-1.92, 3.33, 17.68], [-0.0, 4.43, 18.46], [-0.0, 4.43, 20.81], [-1.92, 5.54, 21.6], [-1.92, 5.54, 23.95], [-1.92, 3.33, 24.73], [-1.9, 3.34, 27.08], [-11.5, 4.44, 27.9], [-11.46, 4.39, 30.27], [-1.9, 5.55, 30.83], [-1.91, 3.33, 6.82], [-11.14, 5.03, 54.62], [-6.83, 3.37, 54.51], [-1.13, 3.37, 54.42], [-4.47, 3.37, 54.09], [-8.74, 3.37, 53.12], [-6.52, 5.03, 52.99], [-10.11, 5.03, 52.76], [-4.36, 5.03, 52.7], [-2.23, 5.04, 52.43], [-11.47, 3.37, 52.33], [-4.29, 3.37, 51.22], [-7.6, 3.37, 50.92], [-1.87, 3.38, 50.84], [-9.19, 5.03, 50.78], [-3.2, 5.03, 48.89], [-10.48, 3.35, 48.78], [-4.79, 3.37, 48.7], [-8.09, 3.36, 48.38], [-0.92, 3.36, 47.32], [-10.14, 5.03, 47.19], [-2.27, 5.03, 46.92], [-8.03, 5.02, 46.92], [-5.92, 5.02, 46.65], [-3.62, 3.37, 46.53], [-7.97, 3.35, 45.45], [-11.27, 3.35, 45.14], [-5.57, 3.37, 45.06], [-1.34, 5.02, 44.96], [-6.91, 5.03, 43.1], [-2.67, 3.35, 42.99], [-8.5, 3.37, 42.91], [-0.28, 3.36, 42.59], [-4.63, 3.36, 41.53], [-2.33, 5.03, 41.4], [-5.98, 5.03, 41.13], [-0.21, 5.02, 41.13], [-9.62, 5.02, 40.86], [-7.33, 3.37, 40.74], [-0.16, 3.35, 39.66], [-3.46, 3.35, 39.35], [-9.28, 3.37, 39.27], [-5.04, 5.02, 39.16], [-10.52, 5.25, 36.99], [-6.38, 3.15, 37.16], [-0.57, 3.57, 36.98], [-4.07, 3.03, 36.99], [-8.27, 3.56, 35.2], [-6.07, 4.95, 35.85], [-9.68, 5.25, 34.94], [-3.72, 4.84, 35.23], [-1.48, 5.47, 35.28], [-10.98, 3.52, 34.65], [-3.84, 2.53, 32.68], [-6.49, 3.64, 33.7], [-1.34, 3.47, 33.34], [-9.12, 5.25, 32.75], [-11.14, 1.71, 54.62], [-6.83, 0.04, 54.51], [-1.13, 0.04, 54.42], [-4.47, 0.04, 54.09], [-8.74, 0.04, 53.12], [-6.52, 1.71, 52.99], [-10.11, 1.71, 52.76], [-4.36, 1.71, 52.7], [-2.23, 1.71, 52.43], [-11.47, 0.05, 52.33], [-4.29, 0.05, 51.22], [-7.6, 0.04, 50.92], [-1.87, 0.05, 50.84], [-9.19, 1.71, 50.78], [-3.2, 1.7, 48.89], [-10.48, 0.03, 48.78], [-4.79, 0.05, 48.7], [-8.09, 0.03, 48.38], [-0.92, 0.03, 47.32], [-10.14, 1.7, 47.19], [-2.27, 1.7, 46.92], [-8.03, 1.7, 46.92], [-5.92, 1.69, 46.65], [-3.62, 0.04, 46.53], [-7.97, 0.03, 45.45], [-11.27, 0.03, 45.14], [-5.57, 0.05, 45.06], [-1.34, 1.7, 44.96], [-6.91, 1.7, 43.1], [-2.67, 0.03, 42.99], [-8.5, 0.05, 42.91], [-0.28, 0.03, 42.59], [-4.63, 0.03, 41.53], [-2.33, 1.7, 41.4], [-5.98, 1.7, 41.13], [-0.21, 1.7, 41.13], [-9.62, 1.69, 40.86], [-7.33, 0.04, 40.74], [-0.16, 0.03, 39.66], [-3.46, 0.03, 39.35], [-9.28, 0.05, 39.27], [-5.04, 1.7, 39.16], [-10.5, 1.88, 37.05], [-6.25, 6.48, 37.43], [-0.62, 0.21, 37.17], [-4.02, 6.55, 36.86], [-8.23, 0.2, 35.32], [-5.93, 1.92, 35.14], [-9.59, 1.89, 35.11], [-3.79, 1.56, 35.51], [-1.76, 1.94, 35.01], [-10.84, 0.35, 34.39], [-3.95, 0.09, 34.01], [-6.48, 0.18, 33.71], [-1.42, 0.16, 33.52], [-7.73, 1.99, 32.66]], "relaxed_positions_A": [[-7.67, 0.0, 8.31], [-5.75, 1.11, 9.07], [-5.75, 1.11, 11.41], [-7.67, 2.22, 12.19], [-7.68, 2.22, 14.54], [-7.68, 0.0, 15.32], [-7.68, 0.0, 17.68], [-5.76, 1.11, 18.46], [-5.76, 1.11, 20.81], [-7.68, 2.22, 21.6], [-7.68, 2.22, 23.95], [-7.68, 0.0, 24.73], [-7.68, 6.65, 27.1], [-5.76, 1.12, 27.89], [-5.74, 1.1, 30.25], [-7.73, 2.12, 31.01], [-7.67, 0.01, 6.82], [-9.59, 3.33, 8.31], [-7.67, 4.44, 9.07], [-7.67, 4.44, 11.41], [-9.59, 5.55, 12.19], [-9.6, 5.54, 14.54], [-9.6, 3.33, 15.32], [-9.6, 3.33, 17.68], [-7.68, 4.43, 18.46], [-7.68, 4.43, 20.81], [-9.6, 5.54, 21.6], [-9.6, 5.54, 23.95], [-9.6, 3.33, 24.73], [-9.6, 3.29, 27.09], [-7.69, 4.42, 27.85], [-7.65, 4.35, 30.19], [-9.47, 5.44, 31.2], [-9.59, 3.33, 6.82], [-3.83, 0.0, 8.31], [-1.91, 1.11, 9.07], [-1.91, 1.11, 11.41], [-3.83, 2.22, 12.19], [-3.84, 2.22, 14.54], [-3.84, 0.0, 15.32], [-3.84, 0.0, 17.68], [-1.92, 1.11, 18.46], [-1.92, 1.11, 20.81], [-3.84, 2.22, 21.6], [-3.84, 2.22, 23.95], [-3.84, 0.0, 24.73], [-3.85, 0.01, 27.07], [-1.93, 1.11, 27.82], [-1.95, 1.13, 30.16], [-3.83, 2.23, 31.13], [-3.83, 0.01, 6.82], [-5.75, 3.33, 8.31], [-3.83, 4.44, 9.07], [-3.83, 4.44, 11.41], [-5.75, 5.55, 12.19], [-5.76, 5.54, 14.54], [-5.76, 3.33, 15.32], [-5.76, 3.33, 17.68], [-3.84, 4.43, 18.46], [-3.84, 4.43, 20.81], [-5.76, 5.54, 21.6], [-5.76, 5.54, 23.95], [-5.76, 3.33, 24.73], [-5.76, 3.33, 27.08], [-3.83, 4.45, 27.84], [-3.84, 4.38, 30.2], [-5.75, 5.5, 30.87], [-5.75, 3.33, 6.82], [-11.51, 0.0, 8.31], [-9.59, 1.11, 9.07], [-9.59, 1.11, 11.41], [-11.51, 2.22, 12.19], [0.0, 2.22, 14.54], [-11.52, 0.0, 15.32], [-11.52, 0.0, 17.68], [-9.6, 1.11, 18.46], [-9.6, 1.11, 20.81], [0.0, 2.22, 21.6], [0.0, 2.22, 23.95], [-11.52, 0.0, 24.73], [0.01, 6.65, 27.09], [-9.61, 1.08, 27.93], [-9.65, 1.0, 30.32], [-0.05, 2.15, 31.05], [-11.51, 0.01, 6.82], [-1.91, 3.33, 8.31], [-11.51, 4.44, 9.07], [-11.51, 4.44, 11.41], [-1.91, 5.55, 12.19], [-1.92, 5.54, 14.54], [-1.92, 3.33, 15.32], [-1.92, 3.33, 17.68], [0.0, 4.43, 18.46], [0.0, 4.43, 20.81], [-1.92, 5.54, 21.6], [-1.92, 5.54, 23.95], [-1.92, 3.33, 24.73], [-1.9, 3.34, 27.09], [-11.49, 4.44, 27.89], [-11.4, 4.37, 30.27], [-1.87, 5.52, 30.7], [-1.91, 3.33, 6.82], [-11.18, 5.05, 54.62], [-6.87, 3.38, 54.5], [-1.17, 3.38, 54.41], [-4.51, 3.38, 54.09], [-8.78, 3.38, 53.12], [-6.56, 5.05, 52.98], [-10.15, 5.05, 52.76], [-4.39, 5.05, 52.69], [-2.27, 5.05, 52.43], [-11.51, 3.38, 52.32], [-4.33, 3.38, 51.22], [-7.64, 3.38, 50.91], [-1.91, 3.39, 50.84], [-9.23, 5.04, 50.78], [-3.24, 5.04, 48.88], [-10.52, 3.36, 48.77], [-4.83, 3.38, 48.7], [-8.13, 3.37, 48.38], [-0.96, 3.37, 47.31], [-10.18, 5.04, 47.18], [-2.31, 5.04, 46.92], [-8.07, 5.03, 46.91], [-5.95, 5.03, 46.65], [-3.66, 3.38, 46.52], [-8.01, 3.37, 45.45], [-11.31, 3.36, 45.14], [-5.61, 3.38, 45.05], [-1.37, 5.03, 44.95], [-6.95, 5.04, 43.09], [-2.71, 3.36, 42.98], [-8.54, 3.38, 42.91], [-0.32, 3.37, 42.59], [-4.67, 3.37, 41.52], [-2.37, 5.04, 41.39], [-6.02, 5.04, 41.12], [-0.25, 5.03, 41.12], [-9.66, 5.03, 40.85], [-7.36, 3.38, 40.73], [-0.19, 3.37, 39.66], [-3.49, 3.36, 39.35], [-9.32, 3.38, 39.26], [-5.08, 5.03, 39.16], [-10.57, 5.32, 37.05], [-6.4, 3.16, 37.1], [-0.61, 3.64, 36.88], [-4.07, 3.06, 36.98], [-8.26, 3.61, 35.19], [-6.05, 4.97, 35.85], [-9.69, 5.3, 34.98], [-3.72, 4.86, 35.23], [-1.56, 5.57, 35.39], [-11.03, 3.58, 34.71], [-3.65, 2.5, 32.71], [-6.54, 3.7, 33.67], [-1.37, 3.48, 33.23], [-9.11, 5.25, 32.78], [-11.18, 1.72, 54.62], [-6.87, 0.06, 54.5], [-1.17, 0.06, 54.41], [-4.51, 0.06, 54.09], [-8.78, 0.06, 53.12], [-6.56, 1.72, 52.98], [-10.15, 1.72, 52.76], [-4.39, 1.72, 52.69], [-2.27, 1.72, 52.43], [-11.51, 0.06, 52.32], [-4.33, 0.06, 51.22], [-7.64, 0.06, 50.91], [-1.91, 0.06, 50.84], [-9.23, 1.72, 50.78], [-3.24, 1.71, 48.88], [-10.52, 0.04, 48.77], [-4.83, 0.06, 48.7], [-8.13, 0.05, 48.38], [-0.96, 0.04, 47.31], [-10.18, 1.71, 47.18], [-2.31, 1.71, 46.92], [-8.07, 1.71, 46.91], [-5.95, 1.71, 46.65], [-3.66, 0.06, 46.52], [-8.01, 0.04, 45.45], [-11.31, 0.04, 45.14], [-5.61, 0.06, 45.05], [-1.37, 1.71, 44.95], [-6.95, 1.71, 43.09], [-2.71, 0.04, 42.98], [-8.54, 0.06, 42.91], [-0.32, 0.05, 42.59], [-4.67, 0.04, 41.52], [-2.37, 1.71, 41.39], [-6.02, 1.71, 41.12], [-0.25, 1.71, 41.12], [-9.66, 1.71, 40.85], [-7.36, 0.06, 40.73], [-0.19, 0.04, 39.66], [-3.49, 0.04, 39.35], [-9.32, 0.06, 39.26], [-5.08, 1.71, 39.16], [-10.46, 1.96, 37.1], [-6.27, 6.5, 37.39], [-0.64, 0.31, 37.12], [-4.04, 6.59, 36.87], [-8.22, 0.24, 35.36], [-5.92, 1.96, 35.13], [-9.59, 1.94, 35.15], [-3.8, 1.58, 35.48], [-1.78, 1.97, 34.97], [-10.89, 0.38, 34.48], [-3.98, 0.08, 34.02], [-6.54, 0.21, 33.71], [-1.43, 0.17, 33.53], [-7.74, 2.02, 32.67]], "largest_force_eV_per_A": 0.159}, "spins_of_the_dangling_bonds": ["from a start with opposed spins, and in our DFT code's spheres, the 6 atoms with dangling bonds on Si's joining face keep 0.23 µB, of both signs, when it's bare, and 0.00 to 0.16 µB, of both signs, in the joined cell", "spin on the dangling bonds of its joining face lowers Si's bare slab by 0.21 J/m², once it's relaxed again", "starting the dangling bonds with spin lowers the joined cell by 0.01 J/m²"], "notes_on_the_results": {"warnings": ["Alone, the slab of Si isn't fully reconstructed, and only its spins keep states out of the depths of its gap. Its bare levels, the dipole and the work may therefore be far from a real surface's, and so may the line-up where the crystals hardly bond.", "The joined cell's net moment isn't a whole number, so some of its states are partly filled in r²SCAN, and the offsets depend on how.", "The joined cell has rearranged, moving an atom of O in Pb₃O₄ by 1.5 Å, and another search could end elsewhere.", "The crystals have begun to react or mix, and the values include that. These atoms have lost at least half of their shortest bonds to their own crystal, and are bonded to the other: 2 O of Pb₃O₄ (from Pb to Si).", "The dangling bonds' spins were started only in the collinear ways that the method names, on structures that were found without them. r²SCAN often favours magnetism too much, and the real face may have none.", "The comparison with measurements had no search of the whole zone, and took every spin–orbit shift from r²SCAN, so it doesn't test how the edges of Pb₃O₄ are found here."]}, "run_times": ["structure search with the learned potential PET-MAD and D3 (214 atoms): 503 s on 16 vCPUs (AMD EPYC).", "r²SCAN+rVV10 potentials and edges of a bulk crystal in our DFT code, 2 runs (2 to 14 atoms): 5 to 8 s each on 16 vCPUs (AMD EPYC, Intel Xeon).", "HSE06 band edges of a bulk crystal in our DFT code, 2 runs (2 to 14 atoms): 6 to 11 s each on 16 vCPUs (Intel Xeon).", "r²SCAN+rVV10 relaxation of a slab in our DFT code, 3 runs (102 to 214 atoms): 85 to 1,189 s each on 16 vCPUs (AMD EPYC, Intel Xeon).", "r²SCAN+rVV10 single point of a slab in our DFT code, 3 runs (102 to 214 atoms): 74 to 217 s each on 16 vCPUs (AMD EPYC, Intel Xeon).", "r²SCAN+rVV10 single point of a slab, from further starts of its spins, in our DFT code, 3 runs (102 atoms): 56 to 93 s each on 16 vCPUs (AMD EPYC, Intel Xeon).", "r²SCAN+rVV10 relaxation of a slab, from further starts of its spins, in our DFT code (102 atoms): 269 s on 16 vCPUs (AMD EPYC).", "r²SCAN+rVV10 single point of a slab, from further starts of its spins, in our DFT code (214 atoms): 489 s on 60 vCPUs (Intel Xeon).", "HSE06 band edges of Si, at listed points and over the zone, in our DFT code (2 atoms): 7 s on 16 vCPUs (AMD EPYC).", "HSE06 band edges of Pb₃O₄, at listed points and over the zone, in our DFT code (14 atoms): 12 s on 16 vCPUs (AMD EPYC).", "HSE06 band edges of Pb₃O₄ over the zone, without and with spin–orbit coupling, each started from r²SCAN, in our DFT code (14 atoms): 96 s on 16 vCPUs (Intel Xeon)."]}